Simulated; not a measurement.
{"formula": "Sr6CrN5", "space_group": "P6_3/mcm", "property": "effective masses", "method": {"name": "r²SCAN without spin–orbit coupling or phonons, as the bare bands' conductivity masses, averaged over each edge's carriers at 300 K", "program": "The DFT code and BoltzTraP2 26.3.1", "known_error": "We have no test on magnets or on bands as narrow as its holes', whose masses depend strongly on the functional, and whose real carriers often hop as small polarons."}, "notes": ["A carrier's mass is the harmonic mean over directions.", "The distance to the next band is the least at one k-point, among the states within 0.1 eV of the edge.", "The masses are averaged over magnetic domains.", "The moments are held in their order, which a real crystal may have lost at 300 K. Another order, even of nearly the same energy, can halve or double a heavy mass.", "The remaining notes are on the crystal's structure and ground state.", "r²SCAN can choose the wrong magnetic order, or give one to a crystal that really has none."], "caution": "Some of these results are doubtful; see the notes after them.", "values": {"electron_mass_mₑ": 1.0, "electron_masses_by_direction_mₑ": {"in the ab plane": 2.6, "along c": 0.45}, "electron_density_of_states_mass_mₑ": 1.5, "effective_density_of_conduction_states_at_300_K_per_cm3": 4.6e+19, "distance_to_the_next_conduction_band_of_its_spin_eV": 0.19, "hole_mass_mₑ": 37, "hole_masses_by_direction_mₑ": {"in the ab plane": 39, "along c": 34}, "hole_density_of_states_mass_mₑ": 14, "effective_density_of_valence_states_at_300_K_per_cm3": 1.4e+21, "distance_to_the_next_valence_band_of_its_spin_eV": 0.0}, "structure": {"cell": {"a": 6.619, "c": 13.132}, "sites": [["Sr", "12k", 0.3957, 0, 0.1198], ["Cr", "2a", 0, 0, 0.25], ["N", "4d", "1/3", "2/3", 0], ["N", "6g", 0.7293, 0, 0.25]], "relaxed_in": "r²SCAN", "starting_structure": "a guess, made by putting other elements into a known structure and scaling its cell"}, "ground_state": {"method": "r²SCAN", "program": "dft", "energy_above_hull_meV_per_atom": 92, "magnetic_order": "antiferromagnetic"}, "notes_on_the_results": {"notes": ["The gap of these bands, 0.47 eV, is well under HSE06's, 1.43, but HSE06 can overstate the gaps of such compounds, so either may be the nearer.", "The real crystal may be a metal, without these band edges.", "The magnetic cell is twice as large as the crystal's primitive cell. That folds the bands, so the next band can be the same one, brought from another wavevector.", "The remaining notes are on the crystal's structure and ground state.", "In its magnetic order, a distortion strains the crystal by up to 0.6% and shifts atoms by up to 0.09 Å, which is averaged out in the structure that is given.", "Without a U, the gap in r²SCAN of a compound with moments on an open d shell can be several times too narrow."]}, "run_times": {"this_property": ["r²SCAN single point with band energies, 7 runs (48 atoms, 54 k-points, spin-polarised): from 27 s (bands at 1 k-point) to 4.5 min (bands at 252 k-points) on 16 vCPUs, summing to 20 min.", "BoltzTraP2, band interpolation and Boltzmann transport (48 atoms, 14 bands, 403 irreducible k-points): 8 s on 4 vCPUs (AMD EPYC).", "Together these used 5.3 vCPU-hours."]}}